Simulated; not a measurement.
{"formula": "Rb3LuP2", "space_group": "Ibam", "property": "orbital make-up of the electronic states", "method": {"name": "r²SCAN+rVV10, with Löwdin's projections of the states", "program": "our DFT code", "known_error": "In our tests on 61 crystals, our DFT code and VASP agreed within 0.05 eV on a centre and 1 point on a share nine times in ten, but another choice of orbitals often changes a share by 10 to 60% of itself, and typically moves a centre by 0.1 eV, or by 0.3 for an early metal's d and 0.7 for a metal's p."}, "notes": ["Our DFT code projects the states on free atoms' orbitals, made orthogonal by Löwdin's method, and our own script averages over energy, so counts and shares are approximate.", "A shell's centre is the mean energy of the middle 80% of its filled states, over all its element's atoms, and its marks are the means around their 10% and 90% points. Its count includes its share of the bonds, so a formally empty shell has one too.", "Energies are from the valence-band top, and states are counted down to −12 eV, or −17 for Rb 4p, Lu 5d and P 3p. A shell may have gaps between its marks, so its centre is a mean and needn't be a level. Weight in a distant band can pull a mark far out, and the centre too.", "The shares of the highest filled and the lowest empty state are means over any states that are degenerate with them. Those within 0.3 eV can differ, since a flatter band nearby can outweigh that state.", "The d shell of Lu is wide enough to take in part of the neighbours' states, so its weight in the filled states can be too high.", "r²SCAN puts Lu's filled 4f levels too high, so their centre is too shallow.", "These states are calculated without spin–orbit coupling, which would split Lu 4f and Rb 4p.", "The remaining notes are on the crystal's structure and ground state.", "The gap in r²SCAN+rVV10 is typically 20 to 30% too narrow, by our tests."], "caution": "Some of these results are doubtful; see the notes after them.", "structure": {"cell": {"a": 8.03, "b": 15.171, "c": 6.994}, "sites": [["Rb", "4a", 0, 0, 0.25], ["Rb", "8j", 0.2193, 0.3118, 0], ["Lu", "4b", 0.5, 0, 0.25], ["P", "8j", 0.1828, 0.594, 0]], "relaxed_in": "r²SCAN+rVV10", "starting_structure": "a guess, made by putting other elements into another crystal's structure, and relaxing or resizing it with learned potentials"}, "values": {"filled_shells": {"Rb 4p": {"electrons_per_atom": 6.0, "centre_eV": -12.13, "lower_mark_eV": -12.4, "upper_mark_eV": -11.8}, "Lu 5d": {"electrons_per_atom": 2.0, "centre_eV": null, "lower_mark_eV": null, "upper_mark_eV": -0.7}, "Lu 4f": {"electrons_per_atom": 14.0, "centre_eV": -4.09, "lower_mark_eV": -4.1, "upper_mark_eV": -4.0}, "P 3p": {"electrons_per_atom": 4.4, "centre_eV": -1.06, "lower_mark_eV": -2.1, "upper_mark_eV": -0.6}}, "shares_within_0.3_eV_of_the_valence_band_top_percent": {"P 3p": 90, "Lu 5d": 3, "Lu 4f": 1, "the rest": 6}, "shares_within_0.3_eV_of_the_conduction_band_bottom_percent": {"Lu 5d": 5, "P 3p": 4, "the rest": 91}, "shares_of_the_highest_filled_state_percent": {"P 3p": 94, "Lu 5d": 1, "Lu 4f": 1, "the rest": 5}, "shares_of_the_lowest_empty_state_percent": {"P 3p": 2, "Lu 5d": 2, "the rest": 96}}, "ground_state": {"method": "r²SCAN+rVV10", "program": "our DFT code", "energy_above_hull_meV_per_atom": 9, "magnetic_order": "none"}, "notes_on_the_results": {"notes": ["Part of Lu 5d lies far down, among the s bands, which pull its lower mark down to −8.5 eV, and can pull its centre too, which comes out at −2.15 eV, so neither is given as a value.", "The highest energy at which Rb 4p holds most of the states is −11.52 eV, and the next band begins 2.35 eV above that.", "The rest of the states lies in shells that aren't named, such as most elements' outer s, or in no orbital, as between the atoms. At the conduction-band bottom it is so large that the named shells are a poor description. Most metals' empty p shells aren't projected on, so their neighbours' counts and shares take in part of that weight."]}, "run_times": {"this_property": ["Our DFT code, r²SCAN+rVV10 single point with density of states (12 atoms, 4×4×4 k-mesh, 9×9×9 k-mesh for the density of states): 35 s on 16 vCPUs (AMD EPYC)."]}}